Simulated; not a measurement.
{"formula": "Hf5Al11", "space_group": "P4mm", "property": "plasma frequency and Fermi velocity", "method": {"name": "r²SCAN", "program": "The DFT code and BoltzTraP2 26.3.1", "known_error": "In our tests on 28 metals, its plasma frequencies missed the measured ones by 13% in the median and were mostly too high, most of all in the magnets Fe and FeSn, at 1.7 and 2.6 times the measured."}, "notes": ["BoltzTraP2 interpolated the bands from 1296 irreducible k-points. The sums over the Fermi surface are at 300 K, without spin–orbit coupling. The plasma frequency is Drude's, unscreened. All electrons are taken to have one mean free path λ, which isn't calculated. Correlations that make electrons heavier are left out."], "structure": {"cell": {"a": 4.043, "c": 16.943}, "sites": [["Hf", "1a", 0, 0, 0], ["Hf", "1a", 0, 0, 0.2382], ["Hf", "1a", 0, 0, 0.481], ["Hf", "1b", 0.5, 0.5, 0.4976], ["Hf", "1b", 0.5, 0.5, 0.7386], ["Al", "1a", 0, 0, 0.7421], ["Al", "1b", 0.5, 0.5, 0.2408], ["Al", "1b", 0.5, 0.5, 0.9916], ["Al", "2c", 0.5, 0, 0.1176], ["Al", "2c", 0.5, 0, 0.3631], ["Al", "2c", 0.5, 0, 0.6167], ["Al", "2c", 0.5, 0, 0.8684]], "relaxed_in": "r²SCAN", "starting_structure": "a guess, made by putting other elements into another crystal's structure, and relaxing or resizing it with learned potentials"}, "values": {"plasma_frequency_eV": 3.54, "rms_fermi_velocity_1e5_m_per_s": 5.1, "resistivity_times_mean_free_path_1e-16_ohm_m2": 21.1, "lowest_plasma_frequency_eV": 1.97, "highest_plasma_frequency_eV": 4.11, "resistivity_times_mean_free_path_along_best_axis_1e-16_ohm_m2": 15.8, "resistivity_times_mean_free_path_along_worst_axis_1e-16_ohm_m2": 63.3}, "ground_state": {"method": "r²SCAN", "program": "dft", "energy_above_hull_meV_per_atom": 73, "magnetic_order": "none"}, "notes_on_the_results": {"notes": ["The plasma frequency is 4.11 eV in the ab plane and 1.97 along c, with a root mean square of 3.54. On their own k-mesh, these sums have 0.32 states per eV and atom at the Fermi level.", "The resistivity times λ is 15.8 × 10⁻¹⁶ Ω m² in the ab plane and 63.3 along c, with a harmonic mean of 21.1."]}, "run_times": {"this_property": ["r²SCAN single point with band energies, 9 runs (16 atoms, 196 k-points): from 10 s (bands at 90 k-points) to 1.8 min (bands at 1,296 k-points) on 16 vCPUs, summing to 6.8 min.", "BoltzTraP2, band interpolation and Boltzmann transport, 5 runs (16 atoms, 6 bands): from 6 s (40 irreducible k-points) to 20 s (1,296 irreducible k-points) on 4 vCPUs (AMD EPYC), summing to 46 s.", "Together these used 1.9 vCPU-hours."]}}